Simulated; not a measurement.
{"formula": "Zr6Rh16Si7", "space_group": "Fm-3m", "property": "orbital make-up of the electronic states", "method": {"name": "r²SCAN, with Löwdin's projections of the states", "program": "our DFT code", "known_error": "In our tests on 61 crystals, our DFT code and VASP agreed within 0.05 eV on a centre and 1 point on a share nine times in ten, but another choice of orbitals often changes a share by 10 to 60% of itself, and typically moves a centre by 0.1 eV, or by 0.3 for an early metal's d and 0.7 for a metal's p."}, "notes": ["Our DFT code projects the states on free atoms' orbitals, made orthogonal by Löwdin's method, and our own script averages over energy, so counts and shares are approximate.", "A shell's centre is the mean energy of the middle 80% of its filled states, over all its element's atoms, and its marks are the means around their 10% and 90% points. Its count includes its share of the bonds, so a formally empty shell has one too.", "Energies are from the Fermi level, and states are counted down to −12 eV, or −17 for Zr 4d and Si 3p. A shell may have gaps between its marks, so its centre is a mean and needn't be a level. Weight in a distant band can pull a mark far out, and the centre too.", "Densities of states are of both spins, and are converged to about 5%, except beside narrow peaks and in dips. Those at the Fermi level are averaged over about 0.1 eV, so beside a steep edge they take in its tail.", "The rest of the states lies in shells that aren't named, such as most elements' outer s, or in no orbital, as between the atoms. Most metals' empty p shells aren't projected on, so their neighbours' counts and shares take in part of that weight."], "values": {"filled_shells": {"Zr 4d": {"electrons_per_atom": 2.9, "centre_eV": -2.62, "lower_mark_eV": -5.9, "upper_mark_eV": -0.4}, "Rh 4d": {"electrons_per_atom": 8.3, "centre_eV": -3.01, "lower_mark_eV": -5.4, "upper_mark_eV": -1.1}, "Si 3p": {"electrons_per_atom": 2.8, "centre_eV": -4.37, "lower_mark_eV": -6.2, "upper_mark_eV": -1.0}}, "states_at_the_fermi_level_per_eV_per_atom": 0.5, "mean_states_per_eV_per_atom_in_ranges_from_the_fermi_level": {"−1.5 to 0 eV": 0.8, "−0.3 to 0 eV": 0.57, "0 to 0.3 eV": 0.44, "0 to 1.5 eV": 0.44}, "shares_at_the_fermi_level_percent": {"Rh 4d": 47, "Zr 4d": 26, "Si 3p": 15, "the rest": 12}, "states_at_the_fermi_level_per_eV_per_atom_of_its_element": {"Zr 4d": 0.63, "Rh 4d": 0.43, "Si 3p": 0.32}}, "structure": {"cell": {"a": 11.968}, "sites": [["Zr", "24e", 0.2968, 0, 0], ["Rh", "32f", 0.1179, 0.1179, 0.1179], ["Rh", "32f", 0.3376, 0.3376, 0.3376], ["Si", "4a", 0, 0, 0], ["Si", "24d", 0, 0.25, 0.25]], "relaxed_in": "r²SCAN", "starting_structure": "a guess, made by putting other elements into another crystal's structure, and relaxing or resizing it with learned potentials"}, "ground_state": {"method": "r²SCAN", "program": "our DFT code", "energy_above_hull_meV_per_atom": 11, "magnetic_order": "none"}, "notes_on_the_results": {"notes": ["Within 1.5 eV of the Fermi level the density of states, per eV and atom and averaged over about 0.1 eV, is highest (1.44) at −1.40 eV. Within 1.5 eV of the Fermi level it is lowest (0.22) at +1.40 eV."]}, "run_times": {"this_property": ["Our DFT code, r²SCAN single point with density of states (29 atoms, 5×5×5 k-mesh, 10×10×10 k-mesh for the density of states): 65 s on 16 vCPUs (Intel Xeon)."]}}